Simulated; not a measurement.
{"formula": "Sr10As4O3", "space_group": "I4/mmm", "property": "orbital make-up of the electronic states", "method": {"name": "r²SCAN+rVV10, with Löwdin's projections of the states", "program": "our DFT code", "known_error": "In our tests on 61 crystals, our DFT code and VASP agreed within 0.05 eV on a centre and 1 point on a share nine times in ten, but another choice of orbitals often changes a share by 10 to 60% of itself, and typically moves a centre by 0.1 eV, or by 0.3 for an early metal's d and 0.7 for a metal's p."}, "notes": ["Our DFT code projects the states on free atoms' orbitals, made orthogonal by Löwdin's method, and our own script averages over energy, so counts and shares are approximate.", "A shell's centre is the mean energy of the middle 80% of its filled states, over all its element's atoms, and its marks are the means around their 10% and 90% points. Its count includes its share of the bonds, so a formally empty shell has one too.", "What a shell has below the lowest energy that is counted, as in the 2s bands of N, O and F, is left out, so its count can be short.", "Energies are from the Fermi level, and states are counted down to −12 eV, or −17 for As 4s. A shell may have gaps between its marks, so its centre is a mean and needn't be a level. Weight in a distant band can pull a mark far out, and the centre too.", "Densities of states are of both spins, and are converged to about 5%, except beside narrow peaks and in dips. Those at the Fermi level are averaged over about 0.1 eV, so beside a steep edge they take in its tail.", "The rest of the states lies in shells that aren't named, such as most elements' outer s, or in no orbital, as between the atoms. Most metals' empty p shells aren't projected on, so their neighbours' counts and shares take in part of that weight.", "The empty d shell of Sr is projected on for the shares, and not for the counts.", "The d shell of Sr is wide enough to take in part of the neighbours' states, so its weight at the Fermi level can be too high."], "structure": {"cell": {"a": 4.946, "c": 35.704}, "sites": [["Sr", "4c", 0, 0.5, 0], ["Sr", "4e", 0, 0, 0.0697], ["Sr", "4e", 0, 0, 0.2165], ["Sr", "8g", 0, 0.5, 0.1397], ["As", "4e", 0, 0, 0.3029], ["As", "4e", 0, 0, 0.4322], ["O", "2a", 0, 0, 0], ["O", "4e", 0, 0, 0.1397]], "relaxed_in": "r²SCAN+rVV10", "starting_structure": "a guess, made by putting other elements into a known structure and scaling its cell"}, "values": {"filled_shells": {"As 4s": {"electrons_per_atom": 1.8, "centre_eV": -11.38, "lower_mark_eV": -11.5, "upper_mark_eV": -11.2}, "As 4p": {"electrons_per_atom": 4.9, "centre_eV": -3.38, "lower_mark_eV": -4.1, "upper_mark_eV": -2.9}, "O 2p": {"electrons_per_atom": 5.4, "centre_eV": -5.72, "lower_mark_eV": -6.4, "upper_mark_eV": -5.0}}, "states_at_the_fermi_level_per_eV_per_atom": 0.36, "mean_states_per_eV_per_atom_in_ranges_from_the_fermi_level": {"−1.5 to 0 eV": 0.079, "−0.3 to 0 eV": 0.25, "0 to 0.3 eV": 0.53, "0 to 1.5 eV": 0.94}, "shares_at_the_fermi_level_percent": {"Sr 4d": 84, "As 4p": 4, "As 4s": 2, "the rest": 10}, "states_at_the_fermi_level_per_eV_per_atom_of_its_element": {"Sr 4d": 0.52, "As 4s": 0.038, "As 4p": 0.056, "O 2p": 0.007}}, "ground_state": {"method": "r²SCAN+rVV10", "program": "our DFT code", "energy_above_hull_meV_per_atom": 131, "magnetic_order": "none"}, "notes_on_the_results": {"notes": ["Within 1.5 eV of the Fermi level the density of states, per eV and atom and averaged over about 0.1 eV, is highest (1.17) at +0.75 eV. Unaveraged, it is under 0.002, as in a gap or a very light band, from about −2.38 to −1.08 eV."]}, "run_times": {"this_property": ["Our DFT code, r²SCAN+rVV10 single point with density of states, 2 runs (17 atoms, 7×7×7 k-mesh, 14×14×14 k-mesh for the density of states): 74 s to 1.9 min each on 16 vCPUs.", "Of these, the runs added for the analysis of the shells (methods run: r²SCAN+rVV10) used 20 vCPU-minutes.", "Of these, the runs added for the analysis of the Fermi level (methods run: r²SCAN+rVV10) used 31 vCPU-minutes.", "A calculation may also rest on runs that weren't added for it."]}}